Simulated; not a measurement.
{"material": "P-4m2 AlInAs₂(100) [zincblende (110)] on P4/nmm NaMgAs(001)", "family": "junctions of semiconductors and insulators", "design": {"substrate": "NaMgAs", "film": "AlInAs2", "fit": 1}, "method": "One abrupt interface between two stoichiometric slabs in vacuum, at 0 K, with the film strained to the substrate. Indices are on the axes of each space group's standard setting. Each crystal was relaxed beforehand in r²SCAN+rVV10 in VASP. The learned potential PET-MAD ranked its faces and endings, and with D3 chose the arrangement, and but for magnetic metals and some other magnets set the film's thinning and inner displacements and each slab's far face, which DFT holds as they are. r²SCAN+rVV10 in our DFT code (PAW, 480 eV, dipole correction) relaxed up to 6 Å on each side of the interface, and the same atoms of each slab alone, for up to three pairs of endings. The values are those of the pair with the highest work of separation less the cost of its two cuts, which is the potential's less what the bare slabs gain in DFT. Band edges are those of the unstrained bulk crystals in HSE06, plus any spin–orbit shift from r²SCAN in VASP, lined up by the atoms' potentials in each slab's middle, and followed to the interface along any field there.", "check_against_measurements": {"summary": "The valence offsets were compared with published measurements on 103 pairs, whatever face was measured, and the conduction offsets on 40, many of them derived from measured gaps. They were 0.91 and 0.93 eV off (root mean square). Half of the valence offsets were within 0.38 eV, but 19 missed by over 1 eV, and the worst by 3.9 eV. Sorted afterwards, those with a face that is said to be made neutral by a partly filled plane, or with a warning of a field, did no better than predicting no change, and those with a gap of over 6 eV were about 1.2 eV off. The work and the dipole are unchecked. About a fifth of the library was added after this comparison: most of its magnets, ordered alloys and semimetals, every crystal of over 24 atoms, and those with Pr, Nd or a noble gas.", "properties": {"valence offset": {"bar": "missed, with a mean error in a change of 0.92 eV, against a bar of 0.35 and 1.76 for predicting no change", "least_change_taken_as_resolved": "0.95 eV"}, "conduction offset": {"bar": "missed, with a mean error in a change of 0.70 eV, against a bar of 0.35 and 1.42 for predicting no change", "least_change_taken_as_resolved": "0.95 eV"}}}, "warnings": ["Under this face, AlInAs₂'s ordered cell has planes with unlike shares of In and Al, where a random alloy's are alike. So its bare levels and the values belong to this ordering and ending, and needn't be the alloy's.", "AlInAs₂ is a small ordered cell, which stands for a crystal whose mixed atoms are usually disordered. Its gap and band edges may differ from a random one's by a few tenths of an eV.", "Nothing tests how far the two crystals would react in time, or whether this interface could be grown. Other faces, endings or oxygen contents can give very different values."], "substrate": {"formula": "NaMgAs", "space_group": "P4/nmm", "lattice_lengths_A": [4.365, 4.365, 7.084], "face": "(001)", "cells_in_the_ending": 1, "outer_planes_before_relaxing": "Na, As at 1.0 Å, Mg₂ at 2.6 Å", "on_the_relaxed_bare_face": "each element's outermost atom lies at a depth of 0.0 Å for Na, 0.9 Å for As and 2.5 Å for Mg", "hse06_gap_eV": 1.76, "r2scan_rvv10_gap_without_spin_orbit_coupling_eV": 1.73, "spin_orbit_coupling_included": true, "bare_ionisation_energy_eV": 3.2, "bare_electron_affinity_eV": 1.44}, "film": {"formula": "AlInAs2", "space_group": "P-4m2", "lattice_lengths_A": [4.14, 4.14, 5.898], "face": "(100)", "cells_in_the_ending": 1, "outer_planes_before_relaxing": "InAs, AlAs at 2.1 Å", "on_the_relaxed_bare_face": "each element's outermost atom lies at a depth of 0.0 Å for As, 0.7 Å for In and 2.1 Å for Al", "note": "The lattice lengths are the unstrained crystal's, and the bare levels the strained film's.", "hse06_gap_eV": 1.4, "r2scan_rvv10_gap_without_spin_orbit_coupling_eV": 1.22, "spin_orbit_coupling_included": true, "bare_ionisation_energy_eV": 5.41, "bare_electron_affinity_eV": 4.01}, "fit": "3 cells of AlInAs₂(100) on 4 of NaMgAs(001), with [001] along [110], in 76.2 Å² and 144 atoms; the film is strained by +4.7% and −0.6% in the plane and −1.7% along its normal", "values": {"valence_offset_eV": -0.73, "conduction_offset_eV": -1.09, "work_of_separation_J_per_m2": 0.35, "shortest_distance_across_A": 2.93, "interface_dipole_eV": 1.48, "alignment": "staggered (type II), with the lower conduction edge in AlInAs₂ and the higher valence edge in NaMgAs"}, "standard_errors": {"work_of_separation_J_per_m2": 0.03, "valence_offset_eV": 0.18, "conduction_offset_eV": 0.18, "interface_dipole_eV": 0.13, "shortest_distance_across_A": 0.04}, "definitions": {"valence_offset_eV": "The film's valence edge less the substrate's.", "conduction_offset_eV": "The film's conduction edge less the substrate's.", "work_of_separation_J_per_m2": "The energy to part the interface into two relaxed slabs, with the film still strained.", "shortest_distance_across_A": "The shortest distance between an atom of the substrate and one of the film.", "interface_dipole_eV": "How far joining raises the film's levels against the substrate's, from where a common vacuum level puts them.", "standard_errors": "Rough allowances for tied endings, a field in a slab, charge in r²SCAN's bands or a semimetal's gap on the k-mesh. They aren't statistical, and leave out the method's own error."}, "search": ["the learned potential PET-MAD, with D3's dispersion, relaxed 32 placings of 2 pairs of endings, and has a work of separation of 0.41 J/m² for this one", "NaMgAs ends, before relaxing and in one cell of its face, in Na, As at 1.0 Å, Mg₂ at 2.6 Å", "AlInAs₂ ends, before relaxing and in one cell of its face, in InAs, AlAs at 2.1 Å", "AlInAs₂'s indices are on its ordered cell's axes, and its (100) is the (110) face of its parent zincblende"], "other_endings": ["in the same DFT with AlInAs₂ ending in AlAs, InAs at 2.1 Å, which ranks 0.06 J/m² behind: valence offset −1.09 eV, conduction offset −1.45 eV, dipole +1.23 eV and work of separation 0.29 J/m², with a bare ionisation energy of 5.51 eV for AlInAs₂ and As–Na nearest across (its joined cell's furthest atom, of Al, moved 0.73 Å)", "another pair of endings ties with the first, in this ranking or in the potential's alone, so its values could have come first"], "bonding": "shortest distance across 2.93 Å (As–Na, the film's atom first); contacts within 1.17 times their covalent radii and 0.7 Å of both atoms' shortest: As–Na 6.6 per nm² at 2.93–3.28 Å, In–As 1.3 per nm² at 2.95 Å, In–Na 3.9 per nm² at 3.30–3.57 Å", "structure": {"cell_A": [[4.365, 4.365, 0.0], [-8.731, 8.731, 0.0], [0.0, 0.0, 57.6]], "symbols": "Na As Mg Mg As Na Na As Mg Mg As Na Na As Mg Mg As Na Na As Mg Mg As Na Na As Mg Mg As Na Na As Mg Mg As Na Na As Mg Mg As Na Na As Mg Mg As Na Na As Mg Mg As Na Na As Mg Mg As Na Na As Mg Mg As Na Na As Mg Mg As Na Al As In As Al As In As Al As In As Al As In As Al As In As Al As In As Al As In As Al As In As Al As In As Al As In As Al As In As Al As In As Al As In As Al As In As Al As In As Al As In As Al As In As Al As In As", "substrate_atoms": 72, "positions_from_the_learned_potential_A": [[-4.37, 6.55, 6.71], [-2.19, 4.37, 7.64], [-0.01, 8.73, 9.19], [-2.19, 6.55, 9.19], [-4.37, 6.55, 10.72], [-2.18, 4.37, 11.74], [-4.37, 6.55, 13.65], [-2.18, 4.37, 14.69], [-4.37, 4.37, 16.23], [-2.18, 6.55, 16.23], [-4.37, 6.55, 17.78], [-2.18, 4.37, 18.82], [-4.37, 6.55, 20.73], [-2.18, 4.38, 21.8], [-4.36, 4.39, 23.33], [-2.21, 6.54, 23.33], [-4.43, 6.58, 24.74], [-2.13, 4.42, 26.09], [-4.37, 10.92, 6.71], [-2.19, 8.73, 7.64], [-4.38, 8.73, 9.19], [-2.19, 10.91, 9.19], [-4.37, 10.92, 10.72], [-2.18, 8.73, 11.74], [-4.37, 10.91, 13.65], [-2.18, 8.73, 14.69], [-4.37, 8.73, 16.23], [-6.55, 6.55, 16.23], [-4.37, 10.91, 17.78], [-2.18, 8.73, 18.82], [-4.37, 10.91, 20.73], [-2.14, 8.67, 21.73], [-4.39, 8.72, 23.2], [-2.19, 10.91, 23.19], [-4.36, 10.92, 24.7], [-2.36, 8.7, 25.75], [-0.01, 2.19, 6.71], [-6.56, 8.73, 7.64], [4.35, 4.36, 9.19], [2.17, 2.18, 9.19], [-0.01, 2.18, 10.72], [-6.55, 8.73, 11.74], [0.0, 2.18, 13.65], [-6.55, 8.73, 14.69], [0.0, 0.0, 16.23], [2.18, 2.18, 16.23], [0.0, 2.18, 17.78], [-6.55, 8.73, 18.82], [0.0, 2.18, 20.73], [-6.55, 8.73, 21.64], [4.36, 4.36, 23.19], [-6.56, 10.89, 23.21], [0.02, 2.13, 24.74], [-6.62, 8.67, 25.83], [-0.01, 6.55, 6.71], [2.17, 4.37, 7.64], [-0.01, 4.36, 9.19], [2.17, 6.55, 9.19], [-0.01, 6.55, 10.72], [2.18, 4.37, 11.74], [0.0, 6.55, 13.65], [2.18, 4.37, 14.69], [0.0, 4.37, 16.23], [-2.18, 2.18, 16.23], [0.0, 6.55, 17.78], [2.18, 4.37, 18.82], [0.0, 6.55, 20.73], [2.12, 4.41, 21.73], [-0.01, 4.34, 23.33], [-2.17, 2.19, 23.33], [0.03, 6.59, 24.98], [2.14, 4.2, 25.75], [-3.79, 5.7, 50.16], [-3.12, 3.46, 50.89], [0.15, 6.72, 48.73], [-2.48, 7.01, 48.57], [-3.52, 5.97, 46.56], [-3.07, 3.52, 46.6], [0.12, 6.71, 44.54], [-2.51, 6.99, 44.54], [-3.51, 5.98, 42.51], [-3.05, 3.53, 42.51], [0.12, 6.71, 40.47], [-2.51, 6.99, 40.47], [-3.51, 5.98, 38.44], [-3.05, 3.53, 38.44], [0.12, 6.71, 36.4], [-2.51, 6.99, 36.4], [-3.51, 5.98, 34.37], [-3.05, 3.53, 34.37], [0.17, 6.75, 32.25], [-2.49, 6.95, 32.32], [-3.43, 5.95, 30.25], [-3.06, 3.51, 30.07], [-0.01, 6.56, 28.08], [-2.6, 6.91, 28.14], [-6.7, 8.62, 50.16], [-6.03, 6.37, 50.89], [-2.76, 9.63, 48.73], [-5.39, 9.92, 48.57], [-6.43, 8.88, 46.56], [-5.98, 6.43, 46.6], [-2.79, 9.62, 44.54], [-5.42, 9.9, 44.54], [-6.42, 8.89, 42.51], [-5.96, 6.44, 42.51], [-2.79, 9.62, 40.47], [-5.42, 9.9, 40.47], [-6.42, 8.89, 38.44], [-5.96, 6.44, 38.44], [-2.79, 9.62, 36.4], [-5.42, 9.9, 36.4], [-6.42, 8.89, 34.37], [-5.96, 6.44, 34.37], [-2.77, 9.58, 32.38], [-5.41, 9.91, 32.37], [-6.42, 8.88, 30.36], [-5.9, 6.45, 30.34], [-3.05, 9.33, 28.9], [-5.5, 9.8, 28.3], [-0.88, 2.79, 50.16], [-0.21, 0.55, 50.89], [3.06, 3.81, 48.73], [0.43, 4.1, 48.57], [-0.61, 3.06, 46.56], [-0.16, 0.61, 46.6], [3.03, 3.8, 44.54], [0.4, 4.08, 44.54], [-0.6, 3.07, 42.51], [-0.14, 0.62, 42.51], [3.03, 3.8, 40.47], [0.4, 4.08, 40.47], [-0.6, 3.07, 38.44], [-0.14, 0.62, 38.44], [3.03, 3.8, 36.4], [0.4, 4.08, 36.4], [-0.6, 3.07, 34.37], [-0.14, 0.62, 34.37], [3.0, 3.81, 32.38], [0.37, 4.1, 32.32], [-0.61, 3.15, 30.25], [-0.12, 0.68, 30.35], [2.76, 3.52, 28.91], [0.35, 3.97, 28.15]], "relaxed_positions_A": [[-4.37, 6.55, 6.71], [-2.19, 4.37, 7.64], [-0.01, 8.73, 9.19], [-2.19, 6.55, 9.19], [-4.37, 6.55, 10.72], [-2.18, 4.37, 11.74], [-4.37, 6.55, 13.65], [-2.18, 4.37, 14.69], [-4.37, 4.37, 16.23], [-2.18, 6.55, 16.23], [-4.37, 6.55, 17.78], [-2.18, 4.37, 18.82], [-4.37, 6.55, 20.73], [-2.17, 4.38, 21.85], [-4.36, 4.4, 23.37], [-2.23, 6.55, 23.39], [-4.44, 6.57, 24.83], [-2.14, 4.42, 26.11], [-4.37, 10.92, 6.71], [-2.19, 8.73, 7.64], [-4.38, 8.73, 9.19], [-2.19, 10.91, 9.19], [-4.37, 10.92, 10.72], [-2.18, 8.73, 11.74], [-4.37, 10.91, 13.65], [-2.18, 8.73, 14.69], [-4.37, 8.73, 16.23], [-6.55, 6.55, 16.23], [-4.37, 10.91, 17.78], [-2.18, 8.73, 18.82], [-4.37, 10.91, 20.73], [-2.14, 8.66, 21.78], [-4.39, 8.72, 23.25], [-2.19, 10.92, 23.22], [-4.36, 10.92, 24.75], [-2.32, 8.76, 25.76], [-0.01, 2.19, 6.71], [-6.56, 8.73, 7.64], [4.35, 4.36, 9.19], [2.17, 2.18, 9.19], [-0.01, 2.18, 10.72], [-6.55, 8.73, 11.74], [0.0, 2.18, 13.65], [-6.55, 8.73, 14.69], [0.0, 0.0, 16.23], [2.18, 2.18, 16.23], [0.0, 2.18, 17.78], [-6.55, 8.73, 18.82], [0.0, 2.18, 20.73], [-6.55, 8.74, 21.68], [4.37, 4.36, 23.23], [-6.56, 10.89, 23.25], [0.02, 2.11, 24.83], [-6.62, 8.66, 25.88], [-0.01, 6.55, 6.71], [2.17, 4.37, 7.64], [-0.01, 4.36, 9.19], [2.17, 6.55, 9.19], [-0.01, 6.55, 10.72], [2.18, 4.37, 11.74], [0.0, 6.55, 13.65], [2.18, 4.37, 14.69], [0.0, 4.37, 16.23], [-2.18, 2.18, 16.23], [0.0, 6.55, 17.78], [2.18, 4.37, 18.82], [0.0, 6.55, 20.73], [2.11, 4.41, 21.78], [-0.01, 4.32, 23.39], [-2.15, 2.19, 23.38], [0.04, 6.6, 25.07], [2.21, 4.23, 25.76], [-3.79, 5.7, 50.2], [-3.12, 3.46, 50.92], [0.15, 6.72, 48.76], [-2.48, 7.0, 48.61], [-3.52, 5.97, 46.59], [-3.06, 3.51, 46.64], [0.13, 6.71, 44.58], [-2.5, 6.99, 44.58], [-3.51, 5.98, 42.54], [-3.05, 3.53, 42.54], [0.13, 6.71, 40.51], [-2.5, 6.99, 40.51], [-3.51, 5.98, 38.47], [-3.05, 3.53, 38.47], [0.13, 6.71, 36.44], [-2.5, 6.99, 36.44], [-3.51, 5.98, 34.4], [-3.05, 3.53, 34.4], [0.18, 6.75, 32.26], [-2.47, 6.95, 32.37], [-3.42, 5.97, 30.27], [-3.07, 3.51, 30.08], [-0.01, 6.56, 28.02], [-2.61, 6.92, 28.17], [-6.7, 8.61, 50.2], [-6.03, 6.37, 50.92], [-2.76, 9.63, 48.76], [-5.39, 9.91, 48.61], [-6.43, 8.88, 46.59], [-5.97, 6.42, 46.64], [-2.78, 9.62, 44.58], [-5.41, 9.9, 44.58], [-6.42, 8.89, 42.54], [-5.96, 6.44, 42.54], [-2.78, 9.62, 40.51], [-5.41, 9.9, 40.51], [-6.42, 8.89, 38.47], [-5.96, 6.44, 38.47], [-2.78, 9.62, 36.44], [-5.41, 9.9, 36.44], [-6.42, 8.89, 34.4], [-5.96, 6.44, 34.4], [-2.77, 9.58, 32.4], [-5.4, 9.91, 32.42], [-6.43, 8.88, 30.41], [-5.89, 6.45, 30.37], [-3.05, 9.34, 28.92], [-5.51, 9.79, 28.35], [-0.88, 2.79, 50.2], [-0.21, 0.55, 50.92], [3.06, 3.81, 48.76], [0.43, 4.09, 48.61], [-0.61, 3.06, 46.59], [-0.15, 0.6, 46.64], [3.04, 3.8, 44.58], [0.41, 4.08, 44.58], [-0.6, 3.07, 42.54], [-0.13, 0.62, 42.54], [3.04, 3.8, 40.51], [0.41, 4.08, 40.51], [-0.6, 3.07, 38.47], [-0.13, 0.62, 38.47], [3.04, 3.8, 36.44], [0.41, 4.08, 36.44], [-0.6, 3.07, 34.4], [-0.13, 0.62, 34.4], [3.0, 3.81, 32.41], [0.38, 4.1, 32.37], [-0.61, 3.16, 30.27], [-0.12, 0.68, 30.38], [2.77, 3.52, 28.93], [0.35, 3.96, 28.17]], "largest_force_eV_per_A": 0.015}, "run_times": ["structure search with the learned potential PET-MAD and D3 (144 atoms): 252 s on 16 vCPUs (Intel Xeon).", "r²SCAN+rVV10 potentials and edges of a bulk crystal in our DFT code, 2 runs (4 to 6 atoms): 4 s each on 16 vCPUs (AMD EPYC).", "HSE06 band edges of a bulk crystal in our DFT code, 2 runs (4 to 6 atoms): 7 to 12 s each on 16 vCPUs (AMD EPYC).", "r²SCAN+rVV10 relaxation of a slab in our DFT code, 5 runs (72 to 144 atoms): 48 to 1,415 s each on 16 vCPUs (AMD EPYC, Intel Xeon).", "r²SCAN+rVV10 single point of a slab in our DFT code, 5 runs (72 to 144 atoms): 60 to 376 s each on 16 vCPUs (Intel Xeon)."]}